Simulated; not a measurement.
{"material": "Cmcm Sr₂Ta₂O₇(010) on I4/mmm Bi₂O₂Se(103)", "family": "junctions of semiconductors and insulators", "design": {"substrate": "Bi2O2Se", "film": "Sr2Ta2O7", "fit": 1}, "method": "One abrupt interface between two stoichiometric slabs in vacuum, at 0 K, with the film strained to the substrate. Indices are on the axes of each space group's standard setting. Each crystal was relaxed beforehand in r²SCAN+rVV10 in VASP. The learned potential PET-MAD ranked its faces and endings, and with D3 chose the arrangement, and but for magnetic metals and some other magnets set the film's thinning and inner displacements and each slab's far face, which DFT holds as they are. r²SCAN+rVV10 in our DFT code (PAW, 480 eV, dipole correction) relaxed up to 6 Å on each side of the interface, and the same atoms of each slab alone, for up to three pairs of endings. The values are those of the pair with the highest work of separation less the cost of its two cuts, which is the potential's less what the bare slabs gain in DFT. Band edges are those of the unstrained bulk crystals in HSE06, plus any spin–orbit shift, lined up by the atoms' potentials in each slab's middle, and followed to the interface along any field there. The spin–orbit shifts of Bi₂O₂Se are HSE06's own, on that build. They're how far the whole zone's edges move, against the mean potential, when the coupling is turned on. The spin–orbit shifts of Sr₂Ta₂O₇ are from r²SCAN in VASP.", "check_against_measurements": {"summary": "The valence offsets were compared with published measurements on 103 pairs, whatever face was measured, and the conduction offsets on 40, many of them derived from measured gaps. They were 0.91 and 0.93 eV off (root mean square). Half of the valence offsets were within 0.38 eV, but 19 missed by over 1 eV, and the worst by 3.9 eV. Sorted afterwards, those with a face that is said to be made neutral by a partly filled plane, or with a warning of a field, did no better than predicting no change, and those with a gap of over 6 eV were about 1.2 eV off. The work and the dipole are unchecked. About a fifth of the library was added after this comparison: most of its magnets, ordered alloys and semimetals, every crystal of over 24 atoms, and those with Pr, Nd or a noble gas.", "properties": {"valence offset": {"bar": "missed, with a mean error in a change of 0.92 eV, against a bar of 0.35 and 1.76 for predicting no change", "least_change_taken_as_resolved": "0.95 eV"}, "conduction offset": {"bar": "missed, with a mean error in a change of 0.70 eV, against a bar of 0.35 and 1.42 for predicting no change", "least_change_taken_as_resolved": "0.95 eV"}}}, "known_limit": "Our DFT code often warns that a k-mesh, which is shifted off Γ, lacks the crystal's symmetry. For 107 bulk crystals with that warning, the HSE06 gaps were within 0.1 eV of VASP's. Its effect on the slabs is untested.", "warnings": ["Nothing tests how far the two crystals would react in time, or whether this interface could be grown. Other faces, endings or oxygen contents can give very different values."], "caution": "Some of these results are doubtful; see the notes after them.", "substrate": {"formula": "Bi2O2Se", "space_group": "I4/mmm", "lattice_lengths_A": [3.884, 3.884, 12.224], "face": "(103)", "cells_in_the_ending": 1, "outer_planes_before_relaxing": "O, BiSe at 0.6 Å, Bi at 0.9 Å, O at 1.4 Å", "on_the_relaxed_bare_face": "each element's outermost atom lies at a depth of 0.0 Å for O, 0.6 Å for Bi and 0.8 Å for Se", "hse06_gap_eV": 0.86, "r2scan_rvv10_gap_without_spin_orbit_coupling_eV": 0.85, "spin_orbit_coupling_included": true, "bare_ionisation_energy_eV": 5.47, "bare_electron_affinity_eV": 4.62}, "film": {"formula": "Sr2Ta2O7", "space_group": "Cmcm", "lattice_lengths_A": [3.955, 27.185, 5.689], "face": "(010)", "cells_in_the_ending": 1, "outer_planes_before_relaxing": "SrO₂, TaO at 1.6 Å", "on_the_relaxed_bare_face": "each element's outermost atom lies at a depth of 0.0 Å for O, 0.5 Å for Sr and 1.2 Å for Ta", "note": "The lattice lengths are the unstrained crystal's, and the bare levels the strained film's.", "hse06_gap_eV": 4.36, "r2scan_rvv10_gap_without_spin_orbit_coupling_eV": 3.43, "spin_orbit_coupling_included": true, "bare_ionisation_energy_eV": 7.67, "bare_electron_affinity_eV": 3.31}, "fit": "3 cells of Sr₂Ta₂O₇(010) on 2 of Bi₂O₂Se(103), with [100] along [010], in 65.6 Å² and 212 atoms; the film is strained by −1.1% and −1.8% in the plane and +1.3% along its normal", "values": {"valence_offset_eV": -2.45, "conduction_offset_eV": 1.05, "work_of_separation_J_per_m2": 0.66, "shortest_distance_across_A": 2.45, "interface_dipole_eV": -0.26, "alignment": "straddling (type I), with the lower conduction edge in Bi₂O₂Se and the higher valence edge in Bi₂O₂Se"}, "standard_errors": {}, "definitions": {"valence_offset_eV": "The film's valence edge less the substrate's.", "conduction_offset_eV": "The film's conduction edge less the substrate's.", "work_of_separation_J_per_m2": "The energy to part the interface into two relaxed slabs, with the film still strained.", "shortest_distance_across_A": "The shortest distance between an atom of the substrate and one of the film.", "interface_dipole_eV": "How far joining raises the film's levels against the substrate's, from where a common vacuum level puts them."}, "search": ["the learned potential PET-MAD, with D3's dispersion, relaxed 32 placings, and has a work of separation of 0.66 J/m² for this one", "Bi₂O₂Se ends, before relaxing and in one cell of its face, in O, BiSe at 0.6 Å, Bi at 0.9 Å, O at 1.4 Å", "Sr₂Ta₂O₇ ends, before relaxing and in one cell of its face, in SrO₂, TaO at 1.6 Å"], "other_endings": [], "bonding": "shortest distance across 2.45 Å (O–Bi, the film's atom first); contacts within 1.17 times their covalent radii and 0.7 Å of both atoms' shortest: O–Bi 1.5 per nm² at 2.45 Å, Sr–O 1.5 per nm² at 2.49 Å, Sr–Se 3.0 per nm² at 3.08–3.48 Å, Sr–Bi 1.5 per nm² at 3.52 Å", "structure": {"cell_A": [[3.884, 0.0, 0.0], [0.0, 16.889, 0.0], [0.0, 0.0, 61.44]], "symbols": "O Bi Se Bi O O Bi Se Bi O O Bi Se Bi O O Bi Se Bi O O Bi Se Bi O O Bi Se Bi O O Bi Se Bi O O Bi Se Bi O O Bi Se Bi O O Bi Se Bi O O Bi Se Bi O O Bi Se Bi O O Bi Se Bi O O Bi Se Bi O O Bi Se Bi O O Bi Se Bi O Sr O O Ta O O O Ta Sr O O O O Sr Ta O O O Ta O O Sr Sr O O Ta O O O Ta Sr O O O O Sr Ta O O O Ta O O Sr Sr O O Ta O O O Ta Sr O O O O Sr Ta O O O Ta O O Sr Sr O O Ta O O O Ta Sr O O O O Sr Ta O O O Ta O O Sr Sr O O Ta O O O Ta Sr O O O O Sr Ta O O O Ta O O Sr Sr O O Ta O O O Ta Sr O O O O Sr Ta O O O Ta O O Sr", "substrate_atoms": 80, "positions_from_the_learned_potential_A": [[1.91, 6.69, 6.68], [1.92, 4.45, 7.21], [3.87, 1.99, 7.48], [3.8, 7.52, 7.52], [3.86, 5.38, 8.02], [1.93, 4.14, 9.41], [1.94, 1.85, 9.81], [1.97, 7.63, 10.04], [3.87, 4.98, 10.36], [3.88, 2.8, 10.83], [1.94, 1.41, 12.19], [3.88, 7.6, 12.73], [1.94, 4.96, 12.9], [3.88, 2.32, 13.06], [3.88, 0.07, 13.6], [3.88, 7.17, 15.0], [3.88, 4.92, 15.54], [1.94, 2.28, 15.71], [1.94, 8.08, 15.87], [1.94, 5.83, 16.41], [3.88, 4.49, 17.82], [3.88, 2.24, 18.35], [3.88, 8.04, 18.52], [1.94, 5.4, 18.69], [1.94, 3.15, 19.22], [3.88, 1.81, 20.63], [1.94, 8.0, 21.16], [3.88, 5.36, 21.33], [1.94, 2.72, 21.5], [1.94, 0.47, 22.03], [2.02, 7.45, 23.4], [2.09, 5.13, 24.01], [0.03, 2.7, 24.22], [1.85, 0.14, 24.45], [0.12, 6.1, 24.92], [2.11, 4.8, 26.36], [2.26, 2.58, 27.27], [3.84, 16.82, 26.83], [0.15, 5.74, 27.11], [0.23, 3.58, 27.9], [3.86, 15.13, 6.68], [3.86, 12.89, 7.21], [1.93, 10.44, 7.48], [1.86, 15.97, 7.52], [1.92, 13.82, 8.02], [3.88, 12.58, 9.41], [3.88, 10.29, 9.81], [0.03, 16.08, 10.04], [1.93, 13.43, 10.36], [1.93, 11.24, 10.83], [3.88, 9.85, 12.19], [1.94, 16.04, 12.73], [3.88, 13.4, 12.9], [1.94, 10.76, 13.06], [1.94, 8.51, 13.6], [1.94, 15.61, 15.0], [1.94, 13.36, 15.54], [3.88, 10.72, 15.71], [3.88, 16.53, 15.87], [3.88, 14.27, 16.41], [1.94, 12.93, 17.82], [1.94, 10.68, 18.35], [1.94, 16.49, 18.52], [3.88, 13.85, 18.69], [3.88, 11.59, 19.22], [1.94, 10.25, 20.63], [3.88, 16.44, 21.16], [1.94, 13.81, 21.33], [3.88, 11.17, 21.5], [3.88, 8.91, 22.03], [3.84, 16.06, 23.42], [3.77, 13.92, 23.86], [1.93, 11.12, 24.03], [0.11, 8.32, 24.33], [1.83, 14.71, 24.83], [3.7, 13.43, 26.15], [3.43, 11.23, 26.38], [2.09, 8.29, 26.73], [1.79, 14.24, 27.04], [1.69, 12.02, 27.29], [2.34, 6.57, 54.22], [0.4, 7.96, 54.74], [0.4, 10.82, 54.76], [0.4, 9.39, 53.62], [2.34, 9.4, 53.24], [0.4, 8.02, 51.88], [0.4, 10.79, 51.89], [0.4, 6.59, 50.65], [2.35, 9.4, 50.62], [2.35, 6.58, 50.41], [0.4, 8.0, 49.15], [0.4, 10.81, 49.14], [2.35, 9.4, 47.88], [2.35, 6.59, 47.69], [0.4, 9.4, 47.63], [0.4, 7.95, 46.41], [0.4, 5.22, 46.41], [2.35, 6.59, 45.07], [0.4, 6.59, 44.76], [0.4, 7.92, 43.46], [0.4, 5.25, 43.46], [2.35, 9.4, 43.24], [0.4, 6.58, 41.28], [2.35, 8.06, 41.06], [2.35, 10.73, 41.07], [2.35, 9.4, 39.77], [0.4, 9.4, 39.46], [2.35, 8.03, 38.12], [2.34, 10.77, 38.12], [2.35, 6.59, 36.89], [0.4, 9.4, 36.83], [0.4, 6.58, 36.65], [2.34, 8.0, 35.38], [2.35, 10.81, 35.38], [0.41, 9.41, 34.1], [0.41, 6.6, 33.93], [2.35, 9.39, 33.86], [2.34, 7.9, 32.7], [2.35, 5.2, 32.67], [0.41, 6.45, 31.32], [2.35, 6.59, 30.97], [2.4, 7.99, 29.83], [2.32, 5.15, 29.8], [0.48, 9.29, 29.16], [2.34, 0.94, 54.22], [0.4, 2.33, 54.74], [0.4, 5.19, 54.76], [0.4, 3.76, 53.62], [2.34, 3.77, 53.24], [0.4, 2.39, 51.88], [0.4, 5.16, 51.89], [0.4, 0.96, 50.65], [2.35, 3.77, 50.62], [2.35, 0.96, 50.41], [0.4, 2.37, 49.15], [0.4, 5.18, 49.14], [2.35, 3.77, 47.88], [2.35, 0.96, 47.69], [0.4, 3.77, 47.63], [0.4, 2.32, 46.41], [0.4, 16.48, 46.41], [2.35, 0.96, 45.07], [0.4, 0.96, 44.76], [0.4, 2.29, 43.46], [0.4, 16.51, 43.46], [2.35, 3.77, 43.24], [0.4, 0.95, 41.28], [2.35, 2.43, 41.06], [2.35, 5.1, 41.07], [2.35, 3.77, 39.77], [0.4, 3.77, 39.46], [2.35, 2.4, 38.12], [2.34, 5.14, 38.12], [2.35, 0.96, 36.89], [0.4, 3.77, 36.83], [0.4, 0.96, 36.65], [2.34, 2.37, 35.38], [2.35, 5.18, 35.38], [0.4, 3.73, 34.09], [0.4, 0.97, 33.92], [2.34, 3.77, 33.88], [2.33, 2.38, 32.56], [2.33, 16.52, 32.68], [0.37, 0.98, 31.27], [2.32, 0.89, 30.91], [2.28, 2.25, 29.62], [2.31, 16.27, 29.93], [0.37, 3.76, 30.42], [2.34, 12.2, 54.22], [0.4, 13.59, 54.74], [0.4, 16.45, 54.76], [0.4, 15.02, 53.62], [2.34, 15.03, 53.24], [0.4, 13.65, 51.88], [0.4, 16.42, 51.89], [0.4, 12.22, 50.65], [2.35, 15.03, 50.62], [2.35, 12.21, 50.41], [0.4, 13.63, 49.15], [0.4, 16.44, 49.14], [2.35, 15.03, 47.88], [2.35, 12.21, 47.69], [0.4, 15.03, 47.63], [0.4, 13.58, 46.41], [0.4, 10.85, 46.41], [2.35, 12.22, 45.07], [0.4, 12.22, 44.76], [0.4, 13.55, 43.46], [0.4, 10.88, 43.46], [2.35, 15.03, 43.24], [0.4, 12.21, 41.28], [2.35, 13.69, 41.06], [2.35, 16.36, 41.07], [2.35, 15.03, 39.77], [0.4, 15.03, 39.46], [2.35, 13.66, 38.12], [2.34, 16.4, 38.12], [2.35, 12.21, 36.89], [0.4, 15.03, 36.83], [0.4, 12.21, 36.65], [2.34, 13.63, 35.38], [2.35, 16.44, 35.38], [0.4, 15.04, 34.06], [0.41, 12.18, 33.9], [2.35, 15.02, 33.9], [2.36, 13.68, 32.58], [2.36, 10.9, 32.69], [0.43, 12.25, 31.29], [2.38, 12.07, 30.9], [2.37, 13.56, 29.79], [2.43, 10.69, 29.74], [0.39, 14.86, 30.66]], "relaxed_positions_A": [[1.91, 6.69, 6.68], [1.92, 4.45, 7.21], [3.87, 1.99, 7.48], [3.8, 7.52, 7.52], [3.86, 5.38, 8.02], [1.93, 4.14, 9.41], [1.94, 1.85, 9.81], [1.97, 7.63, 10.04], [3.87, 4.98, 10.36], [3.88, 2.8, 10.83], [1.94, 1.41, 12.19], [3.88, 7.6, 12.73], [1.94, 4.96, 12.9], [3.88, 2.32, 13.06], [3.88, 0.07, 13.6], [3.88, 7.17, 15.0], [3.88, 4.92, 15.54], [1.94, 2.28, 15.71], [1.94, 8.08, 15.87], [1.94, 5.83, 16.41], [3.88, 4.49, 17.82], [3.88, 2.24, 18.35], [3.88, 8.04, 18.52], [1.94, 5.4, 18.69], [1.94, 3.15, 19.22], [3.88, 1.81, 20.63], [1.94, 8.0, 21.16], [3.88, 5.36, 21.33], [1.94, 2.72, 21.5], [1.94, 0.47, 22.03], [2.02, 7.46, 23.42], [2.1, 5.18, 24.04], [-0.0, 2.7, 24.28], [1.85, 0.13, 24.43], [0.12, 6.12, 24.94], [2.11, 4.83, 26.37], [2.28, 2.61, 27.2], [3.82, 16.82, 26.84], [0.15, 5.77, 27.13], [0.22, 3.58, 27.89], [3.86, 15.13, 6.68], [3.86, 12.89, 7.21], [1.93, 10.44, 7.48], [1.86, 15.97, 7.52], [1.92, 13.82, 8.02], [3.88, 12.58, 9.41], [3.88, 10.29, 9.81], [0.03, 16.08, 10.04], [1.93, 13.43, 10.36], [1.93, 11.24, 10.83], [3.88, 9.85, 12.19], [1.94, 16.04, 12.73], [3.88, 13.4, 12.9], [1.94, 10.76, 13.06], [1.94, 8.51, 13.6], [1.94, 15.61, 15.0], [1.94, 13.36, 15.54], [3.88, 10.72, 15.71], [3.88, 16.53, 15.87], [3.88, 14.27, 16.41], [1.94, 12.93, 17.82], [1.94, 10.68, 18.35], [1.94, 16.49, 18.52], [3.88, 13.85, 18.69], [3.88, 11.59, 19.22], [1.94, 10.25, 20.63], [3.88, 16.44, 21.16], [1.94, 13.81, 21.33], [3.88, 11.17, 21.5], [3.88, 8.91, 22.03], [3.83, 16.06, 23.43], [3.77, 13.92, 23.88], [1.94, 11.13, 24.08], [0.12, 8.35, 24.33], [1.84, 14.7, 24.84], [3.7, 13.45, 26.17], [3.44, 11.26, 26.44], [2.09, 8.31, 26.73], [1.8, 14.27, 27.06], [1.69, 12.05, 27.33], [2.35, 6.55, 54.24], [0.4, 7.94, 54.76], [0.41, 10.8, 54.78], [0.41, 9.38, 53.64], [2.35, 9.38, 53.26], [0.41, 8.01, 51.9], [0.4, 10.77, 51.91], [0.41, 6.57, 50.67], [2.35, 9.38, 50.64], [2.35, 6.57, 50.43], [0.4, 7.98, 49.17], [0.41, 10.79, 49.16], [2.35, 9.38, 47.9], [2.35, 6.57, 47.71], [0.41, 9.38, 47.65], [0.41, 7.93, 46.43], [0.4, 5.2, 46.43], [2.35, 6.57, 45.09], [0.41, 6.57, 44.78], [0.4, 7.9, 43.48], [0.41, 5.23, 43.48], [2.35, 9.38, 43.26], [0.41, 6.57, 41.3], [2.35, 8.05, 41.08], [2.35, 10.72, 41.09], [2.35, 9.38, 39.79], [0.4, 9.38, 39.48], [2.35, 8.01, 38.14], [2.35, 10.75, 38.14], [2.35, 6.57, 36.91], [0.41, 9.38, 36.86], [0.41, 6.57, 36.67], [2.35, 7.98, 35.4], [2.35, 10.79, 35.4], [0.41, 9.39, 34.12], [0.41, 6.57, 33.94], [2.35, 9.37, 33.88], [2.34, 7.89, 32.71], [2.36, 5.18, 32.68], [0.41, 6.43, 31.35], [2.35, 6.57, 30.99], [2.41, 7.98, 29.86], [2.32, 5.15, 29.79], [0.48, 9.26, 29.18], [2.35, 0.92, 54.24], [0.4, 2.31, 54.76], [0.41, 5.17, 54.78], [0.41, 3.75, 53.64], [2.35, 3.75, 53.26], [0.41, 2.38, 51.9], [0.4, 5.14, 51.91], [0.41, 0.94, 50.67], [2.35, 3.75, 50.64], [2.35, 0.94, 50.43], [0.4, 2.35, 49.17], [0.41, 5.16, 49.16], [2.35, 3.75, 47.9], [2.35, 0.94, 47.71], [0.41, 3.75, 47.65], [0.41, 2.31, 46.43], [0.4, 16.46, 46.43], [2.35, 0.94, 45.09], [0.41, 0.94, 44.78], [0.4, 2.27, 43.48], [0.41, 16.49, 43.48], [2.35, 3.75, 43.26], [0.41, 0.94, 41.3], [2.35, 2.42, 41.08], [2.35, 5.09, 41.09], [2.35, 3.75, 39.79], [0.4, 3.75, 39.48], [2.35, 2.39, 38.14], [2.35, 5.12, 38.14], [2.35, 0.94, 36.91], [0.41, 3.75, 36.86], [0.41, 0.94, 36.67], [2.35, 2.35, 35.4], [2.35, 5.16, 35.4], [0.4, 3.72, 34.12], [0.4, 0.95, 33.92], [2.34, 3.75, 33.9], [2.33, 2.36, 32.59], [2.33, 16.5, 32.7], [0.38, 0.97, 31.3], [2.32, 0.88, 30.92], [2.29, 2.23, 29.62], [2.32, 16.25, 29.95], [0.37, 3.73, 30.37], [2.35, 12.18, 54.24], [0.4, 13.57, 54.76], [0.41, 16.43, 54.78], [0.41, 15.01, 53.64], [2.35, 15.01, 53.26], [0.41, 13.64, 51.9], [0.4, 16.4, 51.91], [0.41, 12.2, 50.67], [2.35, 15.01, 50.64], [2.35, 12.2, 50.43], [0.4, 13.61, 49.17], [0.41, 16.42, 49.16], [2.35, 15.01, 47.9], [2.35, 12.2, 47.71], [0.41, 15.01, 47.65], [0.41, 13.56, 46.43], [0.4, 10.83, 46.43], [2.35, 12.2, 45.09], [0.41, 12.2, 44.78], [0.4, 13.53, 43.48], [0.41, 10.86, 43.48], [2.35, 15.01, 43.26], [0.41, 12.2, 41.3], [2.35, 13.68, 41.08], [2.35, 16.34, 41.09], [2.35, 15.01, 39.79], [0.4, 15.01, 39.48], [2.35, 13.64, 38.14], [2.35, 16.38, 38.14], [2.35, 12.2, 36.91], [0.41, 15.01, 36.86], [0.41, 12.2, 36.67], [2.35, 13.61, 35.4], [2.35, 16.42, 35.4], [0.41, 15.02, 34.1], [0.41, 12.17, 33.91], [2.35, 15.01, 33.91], [2.37, 13.65, 32.6], [2.36, 10.88, 32.71], [0.43, 12.22, 31.31], [2.38, 12.05, 30.91], [2.37, 13.53, 29.8], [2.44, 10.68, 29.75], [0.4, 14.85, 30.65]], "largest_force_eV_per_A": 0.054}, "notes_on_the_results": {"warnings": ["The comparison with measurements had no search of the whole zone, and took every spin–orbit shift from r²SCAN, so it doesn't test how the edges of Bi₂O₂Se are found here."]}, "run_times": ["structure search with the learned potential PET-MAD and D3 (212 atoms): 782 s on 16 vCPUs (AMD EPYC).", "r²SCAN+rVV10 potentials and edges of a bulk crystal in our DFT code, 2 runs (5 to 22 atoms): 5 to 7 s each on 16 vCPUs (AMD EPYC).", "HSE06 band edges of a bulk crystal in our DFT code (5 atoms): 6 s on 16 vCPUs (AMD EPYC).", "HSE06 band edges of a bulk crystal in our DFT code (22 atoms): 16 s on 60 vCPUs (Intel Xeon).", "r²SCAN+rVV10 relaxation of a slab in our DFT code, 3 runs (80 to 212 atoms): 125 to 1,962 s each on 16 vCPUs (AMD EPYC).", "r²SCAN+rVV10 single point of a slab in our DFT code (212 atoms): 221 s on 60 vCPUs (AMD EPYC).", "r²SCAN+rVV10 single point of a slab in our DFT code, 2 runs (80 to 132 atoms): 88 to 146 s each on 16 vCPUs (AMD EPYC).", "HSE06 band edges of Bi₂O₂Se, at listed points and over the zone, in our DFT code (5 atoms): 14 s on 16 vCPUs (AMD EPYC).", "HSE06 band edges of Bi₂O₂Se over the zone, without and with spin–orbit coupling, each started from r²SCAN, in our DFT code (5 atoms): 34 s on 16 vCPUs (Intel Xeon).", "HSE06 band edges of Sr₂Ta₂O₇, at listed points and over the zone, in our DFT code (22 atoms): 18 s on 16 vCPUs (AMD EPYC)."]}